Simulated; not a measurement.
{"formula": "Nb2PSe10", "space_group": "P2_12_12", "property": "orbital make-up of the electronic states", "method": {"name": "r²SCAN+rVV10, with Löwdin's projections of the states", "program": "our DFT code", "known_error": "In our tests on 61 crystals, our DFT code and VASP agreed within 0.05 eV on a centre and 1 point on a share nine times in ten, but another choice of orbitals often changes a share by 10 to 60% of itself, and typically moves a centre by 0.1 eV, or by 0.3 for an early metal's d and 0.7 for a metal's p."}, "notes": ["Our DFT code projects the states on free atoms' orbitals, made orthogonal by Löwdin's method, and our own script averages over energy, so counts and shares are approximate.", "A shell's centre is the mean energy of the middle 80% of its filled states, over all its element's atoms, and its marks are the means around their 10% and 90% points. Its count includes its share of the bonds, so a formally empty shell has one too.", "Energies are from the valence-band top, and states are counted down to −17 eV. A shell may have gaps between its marks, so its centre is a mean and needn't be a level. Weight in a distant band can pull a mark far out, and the centre too.", "The shares of the highest filled and the lowest empty state are means over any states that are degenerate with them. Those within 0.3 eV can differ, since a flatter band nearby can outweigh that state.", "The rest of the states lies in shells that aren't named, such as most elements' outer s, or in no orbital, as between the atoms. Most metals' empty p shells aren't projected on, so their neighbours' counts and shares take in part of that weight.", "These states are calculated without spin–orbit coupling, which would split Se 4p."], "caution": "The crystal's structure or ground state is in some doubt; see the notes after the results.", "structure": {"cell": {"a": 13.594, "b": 14.576, "c": 7.462}, "sites": [["Nb", "4c", 0.0835, 0.245, 0.4396], ["Nb", "4c", 0.2118, 0.7486, 0.4361], ["P", "4c", 0.0587, 0.6562, 0.1139], ["Se", "4c", 0.061, 0.621, 0.4018], ["Se", "4c", 0.0666, 0.877, 0.3806], ["Se", "4c", 0.066, 0.8079, 0.6597], ["Se", "4c", 0.078, 0.5354, 0.9273], ["Se", "4c", 0.0747, 0.2641, 0.0714], ["Se", "4c", 0.1493, 0.3581, 0.686], ["Se", "4c", 0.1685, 0.1085, 0.6134], ["Se", "4c", 0.1954, 0.7314, 0.0669], ["Se", "4c", 0.2006, 0.3855, 0.395], ["Se", "4c", 0.2217, 0.1316, 0.3224]], "relaxed_in": "r²SCAN+rVV10", "starting_structure": "a guess, made by putting other elements into another crystal's structure, and relaxing or resizing it with learned potentials"}, "values": {"filled_shells": {"Nb 4d": {"electrons_per_atom": 4.1, "centre_eV": -2.76, "lower_mark_eV": null, "upper_mark_eV": -0.3}, "P 3p": {"electrons_per_atom": 3.0, "centre_eV": null, "lower_mark_eV": null, "upper_mark_eV": -3.8}, "Se 4p": {"electrons_per_atom": 4.2, "centre_eV": -3.45, "lower_mark_eV": -6.5, "upper_mark_eV": -1.3}}, "shares_within_0.3_eV_of_the_valence_band_top_percent": {"Nb 4d": 67, "Se 4p": 30, "the rest": 3}, "shares_within_0.3_eV_of_the_conduction_band_bottom_percent": {"Se 4p": 61, "Nb 4d": 23, "P 3p": 2, "the rest": 14}, "shares_of_the_highest_filled_state_percent": {"Nb 4d": 65, "Se 4p": 31, "the rest": 4}, "shares_of_the_lowest_empty_state_percent": {"Se 4p": 54, "Nb 4d": 22, "P 3p": 2, "the rest": 21}}, "ground_state": {"method": "r²SCAN+rVV10", "program": "our DFT code", "energy_above_hull_meV_per_atom": 0, "magnetic_order": "none"}, "notes_on_the_results": {"notes": ["Part of P 3p lies far down, among the s bands, which pull its lower mark down to −13.9 eV, and can pull its centre too, which comes out at −7.41 eV, so neither is given as a value.", "Part of Nb 4d lies far down, among the s bands, which pull its lower mark down to −8.7 eV, so that isn't given as a value.", "The remaining notes are on the crystal's structure and ground state.", "At its size, the gap in r²SCAN+rVV10 is typically 20 to 40% too narrow, by our tests, and can be under half the real one."]}, "run_times": {"this_property": ["Our DFT code, r²SCAN+rVV10 single point with density of states (52 atoms, 36 k-points, 128-point k-mesh for the density of states): 25 min on 16 vCPUs (Intel Xeon)."]}}